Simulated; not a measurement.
{"formula": "PbUO4", "space_group": "C2/c", "property": "effective masses", "method": {"name": "r²SCAN without spin–orbit coupling or phonons, as the bare bands' conductivity masses, averaged over each edge's carriers at 300 K", "program": "The DFT code and BoltzTraP2 26.3.1"}, "notes": ["A carrier's mass is the harmonic mean over directions.", "The distance to the next band is the least at one k-point, among the states within 0.1 eV of the edge.", "Values are capped at 50 mₑ. A heavier mass is only rough, and the interpolation's noise can make it far too light.", "In reality an actinide's 5f bands are much changed by spin–orbit coupling and by correlation, which are left out, so the figures for any edge that is made of them are only a rough guide.", "Coordinates of k are in the reciprocal axes of the conventional cell.", "The remaining notes are on the crystal's structure and ground state.", "Where empty 5f levels set the gap, that in r²SCAN can be far narrower than a hybrid functional's, and we haven't tested it against measurement.", "With spin–orbit coupling a gap in r²SCAN is usually too narrow, so it needn't be nearer the real one than the gap without."], "caution": "Some of these results are doubtful; see the notes after them.", "values": {"electron_mass_mₑ": "over 50", "electron_masses_by_direction_mₑ": {"along b": "over 50", "at 17° from c": "over 50", "at 17° from the normal to the bc plane": "over 50"}, "electron_density_of_states_mass_mₑ": 48, "effective_density_of_conduction_states_at_300_K_per_cm3": 8.4e+21, "conduction_bottom_at": "zone-boundary point k = (1, 0, 0)", "distance_to_the_next_conduction_band_eV": 0.0, "hole_mass_mₑ": 1.7, "hole_masses_by_direction_mₑ": {"at 4° from the normal to the bc plane": 1.2, "along b": 1.4, "at 4° from c": 4.7}, "hole_density_of_states_mass_mₑ": 3.1, "effective_density_of_valence_states_at_300_K_per_cm3": 1.4e+20, "valence_top_at": "zone-boundary point k = (0.5, 0.5, −0.5)", "distance_to_the_next_valence_band_eV": 0.26}, "structure": {"cell": {"a": 12.541, "b": 5.339, "c": 5.986, "beta": 104.33}, "sites": [["Pb", "4e", 0, 0.2322, 0.25], ["U", "4c", 0.25, 0.25, 0], ["O", "8f", 0.1033, 0.0868, 0.9599], ["O", "8f", 0.192, 0.5197, 0.1824]], "relaxed_in": "r²SCAN", "starting_structure": "a guess, made by putting other elements into another crystal's structure, and relaxing or resizing it with learned potentials"}, "ground_state": {"method": "r²SCAN", "program": "dft", "energy_above_hull_meV_per_atom": 0, "magnetic_order": "none"}, "notes_on_the_results": {"notes": ["The conduction band comes within 0.02 eV of its bottom at the zone-boundary point k = (0.5, 0.5, −0.5) too.", "Electrons, whose edge lies at the zone-boundary point k = (1, 0, 0): 110 mₑ along b, 140 at 17° from c and 250 at 17° from the normal to the bc plane, with a harmonic mean of 150. Their band comes within 0.02 eV of that edge at the zone-boundary point k = (0.5, 0.5, −0.5), where the gap counts as direct. Their density-of-states mass, with all bands and valleys, is 48.4 mₑ. At the edge's own wavevector, the next band lies 0.05 eV higher. Among the states within 0.1 eV of the edge, that vertical distance falls to zero."], "on_the_method": {"known_error": "We have no test on bands as narrow as its electrons', whose masses depend strongly on the functional, and whose real carriers often hop as small polarons."}}, "run_times": {"this_property": ["r²SCAN single point with band energies, 2 runs (12 atoms, 48 k-points): 13 s (bands at 1 k-point) and 27 s (bands at 80 k-points) on 4 vCPUs (Intel Xeon).", "r²SCAN single point with band energies, 4 runs (12 atoms, 48 k-points): from 7 s (bands at 291 k-points) to 47 s (bands at 320 k-points) on 16 vCPUs, summing to 1.8 min.", "BoltzTraP2, band interpolation and Boltzmann transport (12 atoms, 9 bands, 594 irreducible k-points): 10 s on 4 vCPUs (AMD EPYC).", "Together these used 32 vCPU-minutes."]}}